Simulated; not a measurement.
{"property": "segregation of a dopant, solute or vacancy to a planar fault", "host": "Ge", "host_structure": "diamond-cubic", "fault": "extrinsic stacking fault on (1 1 1)", "guest": "Ga on a site of Ge, at a charge of −1", "series": ["Guests on sites of Ge at the extrinsic stacking fault on (1 1 1) in diamond-cubic Ge"], "definition": "A segregation energy is that of the cell with the guest at a site, less that with it at the reference, 11.1 Å from the fault's middle. A negative one means that the fault binds the guest. The cell has a uniform background of opposite charge, and no free carriers. The record is for this charge alone, which needn't be the stable one.", "method": "r²SCAN in VASP 6.6.1, with plane waves and PAW, in a fixed periodic cell of 168 sites, in which the faults lie 23 Å apart and the guest 13.9 Å from its images. The learned potential PET-MAD, which knows no charge, relaxed 24 starts, with the guest or its neighbours pushed off each site. r²SCAN relaxed every atom, from each ideal site, shaken and without symmetry. It took the PAW files Ge and Ga_d, and our own optimiser moved the atoms. Any Bader charges are critic2's, on VASP's grid, and any moments are within the PAW spheres. The plane waves had a cutoff of 350 eV, with Gaussian smearing of 0.01 eV, and energies are taken to zero width. The k-mesh was 2×2×1, shifted off Γ. Each final structure was run with and without spin, unless it had closed shells and a gap of over 0.4 eV, and the lower state kept. HSE06 and PBEsol repeated the main sites as single points on r²SCAN's structures, at 350 and 350 eV. The structures were scaled by 1.004 for PBEsol, which brings the pure host to that functional's own volume. HSE06 began from r²SCAN's spin, at the one k-point (¼, ¼, ¼) and with a coarser grid for the orbitals, and its energies add r²SCAN's change from those to its own mesh and grid. There is no spin–orbit coupling, and no vibration or temperature. Neighbours are listed out to 3.00 Å, or to 1.22 times the nearest one's distance if that is more. The clean fault's and the perfect crystal's values are from smaller cells, with their own meshes and cutoffs. VASP's warning BRMIX is harmless where it comes from starting a charged cell with neutral atoms' densities.", "known_errors": "No segregation energy has been checked against a measurement. Wider or longer cells moved ten guests' energies by 0.003 eV (3%) on average, and at most by 0.019. A search with about three times the starts, and harder shakes, changed one of 32 cases drawn at random by over 0.01 eV: an interstitial H, by 0.08. None of those guests had a lone pair. Any checks and tests that are quoted were made in another program, our DFT code, on like cells. On 33 cases in semiconductors, the two programs' segregation energies differed on average by 0.005 eV (2%) in r²SCAN and 0.004 (2%) in HSE06, and at most by 0.04 of 1.5 eV.", "segregation_energy_on_the_site_nearest_the_fault's_middle_eV": {"r2SCAN": 0.018, "HSE06": 0.018, "PBEsol": 0.019}, "agreement": "The methods agree on the sign. They span 0.001, or 5% of their mean size.", "lowest_site_near_the_fault": {"height_ang": -4.53, "segregation_energy_eV": {"r2SCAN": 0.012, "HSE06": 0.009, "PBEsol": 0.015}}, "sites": [{"height_ang": -1.23, "segregation_energy_eV": {"r2SCAN": 0.018, "HSE06": 0.018, "PBEsol": 0.019}, "r2SCAN": {"without_the_guest": {"stacking": "cubic", "neighbours_ang": "4 Ge at 2.459"}, "neighbours_ang": "1 Ge at 2.426, 3 Ge at 2.431", "move_off_the_site_ang": 0.0, "bader_charge_e": 0.3, "gap_on_a_mesh_that_misses_the_band_edges_eV": 0.79}}, {"height_ang": -2.05, "segregation_energy_eV": {"r2SCAN": 0.016, "HSE06": 0.013, "PBEsol": 0.02}, "r2SCAN": {"without_the_guest": {"stacking": "hexagonal", "neighbours_ang": "3 Ge at 2.460, 1 Ge at 2.480"}, "neighbours_ang": "3 Ge at 2.431, 1 Ge at 2.450", "move_off_the_site_ang": 0.01, "bader_charge_e": 0.3, "gap_on_a_mesh_that_misses_the_band_edges_eV": 0.8}}, {"height_ang": -4.53, "segregation_energy_eV": {"r2SCAN": 0.012, "HSE06": 0.009, "PBEsol": 0.015}, "r2SCAN": {"without_the_guest": {"stacking": "hexagonal", "neighbours_ang": "3 Ge at 2.460, 1 Ge at 2.480"}, "neighbours_ang": "3 Ge at 2.431, 1 Ge at 2.450", "move_off_the_site_ang": 0.0, "bader_charge_e": 0.3, "gap_on_a_mesh_that_misses_the_band_edges_eV": 0.8}}, {"height_ang": -5.35, "segregation_energy_eV": {"r2SCAN": 0.016}, "r2SCAN": {"without_the_guest": {"stacking": "cubic", "neighbours_ang": "4 Ge at 2.460"}, "neighbours_ang": "4 Ge at 2.431", "move_off_the_site_ang": 0.01, "bader_charge_e": 0.3, "gap_on_a_mesh_that_misses_the_band_edges_eV": 0.8}}, {"height_ang": -8.63, "segregation_energy_eV": {"r2SCAN": 0.002}, "r2SCAN": {"without_the_guest": {"stacking": "cubic", "neighbours_ang": "4 Ge at 2.460"}, "neighbours_ang": "4 Ge at 2.429", "move_off_the_site_ang": 0.0, "bader_charge_e": 0.3, "gap_on_a_mesh_that_misses_the_band_edges_eV": 0.84}}, {"height_ang": -11.09, "role": "the reference", "stands_at_eV": 0.0, "r2SCAN": {"without_the_guest": {"stacking": "cubic", "neighbours_ang": "4 Ge at 2.460"}, "neighbours_ang": "4 Ge at 2.429", "move_off_the_site_ang": 0.0, "bader_charge_e": 0.3, "gap_on_a_mesh_that_misses_the_band_edges_eV": 0.87}}], "clean_fault_r2SCAN": {"energy_mJ_per_m2": 71.8, "expansion_along_the_normal_ang": 0.043, "volume_for_each_site_ang3": 22.95}, "perfect_crystal_r2SCAN": {"space_group": "Fd-3m (227)", "unstrained_cell_to_which_the_indices_refer": {"a_ang": 5.68, "b_ang": 5.68, "c_ang": 5.68, "alpha": 90.0, "beta": 90.0, "gamma": 90.0}, "bulk_modulus_at_fixed_shape_and_sites_GPa": 73, "unstrained_gap_on_its_own_denser_mesh_eV": 0.37}, "structures_r2SCAN": {"about": "The atoms are those nearest the guest, in Å from it, with z along the fault's normal.", "cell_ang": [[12.049, -6.957, 0.0], [0.0, 13.913, 0.0], [0.0, 0.0, 22.998]], "at_a_height_of_-1.23_ang": ["Ga 0.000 0.000 0.000", "Ge -0.001 0.000 2.426", "Ge -1.987 -1.146 -0.806", "Ge -0.002 2.293 -0.807", "Ge 1.985 -1.147 -0.807", "Ge 1.986 3.483 -0.009", "Ge 1.988 1.148 3.287", "Ge 4.010 -0.021 -0.010", "Ge -1.993 1.148 3.286", "Ge -0.002 -2.299 3.286", "Ge 2.020 -3.466 -0.009", "Ge -1.992 3.483 -0.009", "Ge -2.025 -3.465 -0.009", "Ge -4.014 -0.021 -0.009", "Ge -0.002 2.328 -3.281", "Ge 2.015 -1.165 -3.281", "Ge -2.019 -1.165 -3.280", "Ge -0.003 -0.002 -4.099"], "at_the_reference": ["Ga 0.000 0.000 0.000", "Ge 1.983 1.146 -0.807", "Ge -0.001 -2.291 -0.807", "Ge -1.984 1.144 -0.807", "Ge -0.001 0.000 2.430", "Ge -1.992 -1.149 3.283", "Ge 1.990 -1.149 3.284", "Ge -0.001 2.299 3.283", "Ge 2.020 1.167 -3.260", "Ge -0.001 -2.334 -3.260", "Ge 4.010 0.018 -0.013", "Ge 1.988 -3.482 -0.013", "Ge -2.022 1.167 -3.260", "Ge 2.020 3.465 -0.013", "Ge -2.023 3.464 -0.014", "Ge -1.991 -3.483 -0.013", "Ge -4.012 0.019 -0.013"]}, "run_times": ["r²SCAN relaxation of the perfect crystal, in VASP (2 atoms): 169 s on 16 vCPUs (AMD EPYC).", "r²SCAN relaxation of a fault, with single points of it and of the perfect crystal, in VASP (14 atoms): 325 s on 32 vCPUs (AMD EPYC).", "a search of a guest's sites and forms on the learned potential PET-MAD (168 atoms): 57 s on 16 vCPUs (Intel Xeon).", "r²SCAN runs of the wide cell without a guest, in VASP, 2 runs (168 atoms): 452 to 1,621 s each on 32 vCPUs (AMD EPYC).", "r²SCAN relaxation and single point of a guest at one site, in VASP, 6 runs (168 atoms): 1,821 to 6,246 s each on 32 vCPUs (AMD EPYC).", "HSE06 single points on r²SCAN's structures, in VASP, 4 runs (168 atoms): 1,931 to 2,363 s each on 32 vCPUs (AMD EPYC).", "PBEsol search for the perfect crystal's volume, in VASP (2 atoms): 15 s on 16 vCPUs (AMD EPYC).", "PBEsol single points on r²SCAN's structures, in VASP, 4 runs (168 atoms): 171 to 243 s each on 32 vCPUs (AMD EPYC)."]}